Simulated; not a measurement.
{"formula": "CaNbF6", "space_group": "P-1", "property": "a calculation that gave no result", "of": {"calculation": "magnetocrystalline anisotropy", "settings": {"functional": "r2SCAN", "self-consistent": false}}, "method": {"name": "magnetocrystalline anisotropy, for the crystal as relaxed in r²SCAN", "program": "dft"}, "notes": ["The remaining notes are on the crystal's structure and ground state.", "The crystal's structure is within 0.1 Å of space group C2/m.", "r²SCAN can choose the wrong magnetic order, or give one to a crystal that really has none."], "caution": "The crystal's structure or ground state is in some doubt; see the notes after the results.", "structure": {"cell": {"a": 5.858, "b": 5.866, "c": 5.868, "alpha": 62.59, "beta": 62.58, "gamma": 62.62}, "sites": [["Ca", "1a", 0, 0, 0], ["Nb", "1h", 0.5, 0.5, 0.5], ["F", "2i", 0.2578, 0.7441, 0.2747], ["F", "2i", 0.2614, 0.2718, 0.7525], ["F", "2i", 0.2731, 0.7369, 0.7321]], "relaxed_in": "r²SCAN", "starting_structure": "a guess, made by putting other elements into another crystal's structure, and relaxing or resizing it with learned potentials"}, "ground_state": {"method": "r²SCAN", "program": "dft", "energy_above_hull_meV_per_atom": 28, "magnetic_order": "ferromagnetic", "kind_of_order_is_decided_in_this_method": false}, "notes_on_the_results": {"notes": ["The anisotropy is not settled, since second variation couldn't be solved, and self-consistent runs alone aren't made for an order of so low a symmetry. The finest k-mesh has 60 points, with a smearing of 0.05 eV.", "The remaining notes are on the crystal's structure and ground state.", "The crystal's relaxation began in space group R-3 with 8 atoms in the primitive cell, and didn't keep that symmetry.", "The magnetic order is undecided, since the lowest states are too close to rank with confidence.", "The gap depends on the order: in r²SCAN and on the same k-points, another state, with opposed spins and no net moment, has a gap that is 0.05 eV wider.", "Without a U, the gap in r²SCAN of a compound with moments on an open d shell can be several times too narrow."]}, "run_times": {"this_calculation": ["r²SCAN single point with force-theorem magnetic anisotropy, stopped by an error (16 atoms, 60 k-points, spin-polarised): 41 s on 16 vCPUs (AMD EPYC).", "r²SCAN single point (16 atoms, 60 k-points, spin-polarised): 21 s on 16 vCPUs (AMD EPYC).", "pymatgen, Ewald sums of magnetic dipoles: 2 s on 4 vCPUs (AMD EPYC).", "Together these used 17 vCPU-minutes."]}}